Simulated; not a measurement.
{"series": "Diffusion of N along the Σ11 (332)[1-10] symmetric tilt boundary of metals", "what_changes": "the host", "about": "These values are gathered from the members' own records, and the series may have further members that aren't given here. A pair of members is compared in the methods that have both. The methods disagree on it if two put it in opposite orders, each by more than any stated margin, and it's otherwise too close to tell if one is within that margin. Signs are counted likewise. A percentage is null where the mean size is within the margin. Agreement between methods doesn't show that they're right.", "quantities": [{"quantity": "activation energy in the easiest direction, in eV", "methods_and_checks": ["r²SCAN forms and saddles in the DFT code, from a learned potential's search, with the other methods as single points on those structures, scaled to their own lattices. They're at 0 K, with one defect in a small periodic cell. Each activation energy counts from the lowest state in its own cell, so a boundary that binds the mover can have a higher one than the crystal and still carry more. H, B, C, N and O were made to travel only as interstitials. This sort missed its lab check, of activation energies in metals. Differences between guests in one metal were off by 0.41 eV, or 148% of their measured size. Differences between metals' self-diffusion were off by 0.50 eV, or 54% of their measured size. Most guests' measurements are of the triple product, which includes segregation, and were compared with the route's top over the guest in the perfect crystal. The median of three of our higher-energy boundaries stood for a polycrystal. Each was taken in its easiest direction, though a real polycrystal needs the harder ones too."], "members": [{"member": "Cu (fcc)", "r²SCAN": 0.47, "PBEsol": 0.47, "RPBE": 0.32}, {"member": "Mo (bcc)", "r²SCAN": 1.37, "PBEsol": 1.4, "RPBE": 1.29}, {"member": "Ta (bcc)", "r²SCAN": 2.11, "PBEsol": 2.0, "RPBE": 1.92}, {"member": "W (bcc)", "r²SCAN": 1.69, "PBEsol": 1.69, "RPBE": 1.59}], "agreement": {"margin": 0.05, "all methods": {"on_each_member's_sign": {"agree": 4, "disagree": 0}, "on_each_pair's_order": {"agree": 6, "disagree": 0}}, "PBEsol against r²SCAN": {"on_each_member's_sign": {"agree": 4, "disagree": 0}, "on_each_pair's_order": {"agree": 6, "disagree": 0}, "mean_difference": -0.02, "mean_absolute_difference_as_percent_of_the_mean_size": 2.5, "mean_absolute_difference_in_changes_between_members_as_percent_of_their_mean_size": 8.0}, "RPBE against r²SCAN": {"on_each_member's_sign": {"agree": 4, "disagree": 0}, "on_each_pair's_order": {"agree": 6, "disagree": 0}, "mean_difference": -0.13, "mean_absolute_difference_as_percent_of_the_mean_size": 9.2, "mean_absolute_difference_in_changes_between_members_as_percent_of_their_mean_size": 7.3}}}, {"quantity": "segregation energy of the lowest state, in eV (negative where it's bound)", "methods_and_checks": ["r²SCAN forms and saddles in the DFT code, from a learned potential's search, with the other methods as single points on those structures, scaled to their own lattices. They're at 0 K, with one defect in a small periodic cell. Each activation energy counts from the lowest state in its own cell, so a boundary that binds the mover can have a higher one than the crystal and still carry more. H, B, C, N and O were made to travel only as interstitials. This sort missed its lab check, of activation energies in metals. Differences between guests in one metal were off by 0.41 eV, or 148% of their measured size. Differences between metals' self-diffusion were off by 0.50 eV, or 54% of their measured size. Most guests' measurements are of the triple product, which includes segregation, and were compared with the route's top over the guest in the perfect crystal. The median of three of our higher-energy boundaries stood for a polycrystal. Each was taken in its easiest direction, though a real polycrystal needs the harder ones too."], "members": [{"member": "Cu (fcc)", "r²SCAN": -0.72, "PBEsol": -0.75, "RPBE": -0.5}, {"member": "Mo (bcc)", "r²SCAN": -2.26, "PBEsol": -2.27, "RPBE": -2.11}, {"member": "Ta (bcc)", "r²SCAN": -0.49, "PBEsol": -0.55, "RPBE": -0.51}, {"member": "W (bcc)", "r²SCAN": -3.21, "PBEsol": -3.17, "RPBE": -3.03}], "agreement": {"margin": 0.05, "all methods": {"on_each_member's_sign": {"agree": 4, "disagree": 0}, "on_each_pair's_order": {"agree": 5, "disagree": 0, "too_close_to_tell": 1}}, "PBEsol against r²SCAN": {"on_each_member's_sign": {"agree": 4, "disagree": 0}, "on_each_pair's_order": {"agree": 6, "disagree": 0}, "mean_difference": -0.015, "mean_absolute_difference_as_percent_of_the_mean_size": 2.1, "mean_absolute_difference_in_changes_between_members_as_percent_of_their_mean_size": 3.3}, "RPBE against r²SCAN": {"on_each_member's_sign": {"agree": 4, "disagree": 0}, "on_each_pair's_order": {"agree": 5, "disagree": 0, "too_close_to_tell": 1}, "mean_difference": 0.133, "mean_absolute_difference_as_percent_of_the_mean_size": 8.5, "mean_absolute_difference_in_changes_between_members_as_percent_of_their_mean_size": 7.7}}}, {"quantity": "activation energy in the easiest direction less the perfect crystal's, in eV", "methods_and_checks": ["r²SCAN forms and saddles in the DFT code, from a learned potential's search, with the other methods as single points on those structures, scaled to their own lattices. They're at 0 K, with one defect in a small periodic cell. Each activation energy counts from the lowest state in its own cell, so a boundary that binds the mover can have a higher one than the crystal and still carry more. H, B, C, N and O were made to travel only as interstitials. This sort missed its lab check, of activation energies in metals. Differences between guests in one metal were off by 0.41 eV, or 148% of their measured size. Differences between metals' self-diffusion were off by 0.50 eV, or 54% of their measured size. Most guests' measurements are of the triple product, which includes segregation, and were compared with the route's top over the guest in the perfect crystal. The median of three of our higher-energy boundaries stood for a polycrystal. Each was taken in its easiest direction, though a real polycrystal needs the harder ones too."], "members": [{"member": "Cu (fcc)", "r²SCAN": -0.61, "PBEsol": -0.61, "RPBE": -0.54}, {"member": "Mo (bcc)", "r²SCAN": 0.58, "PBEsol": 0.6, "RPBE": 0.6}, {"member": "Ta (bcc)", "r²SCAN": 0.57, "PBEsol": 0.45, "RPBE": 0.53}, {"member": "W (bcc)", "r²SCAN": 0.87, "PBEsol": 0.93, "RPBE": 0.91}], "agreement": {"margin": 0.05, "all methods": {"on_each_member's_sign": {"agree": 4, "disagree": 0}, "on_each_pair's_order": {"agree": 5, "disagree": 0, "too_close_to_tell": 1}}, "PBEsol against r²SCAN": {"on_each_member's_sign": {"agree": 4, "disagree": 0}, "on_each_pair's_order": {"agree": 5, "disagree": 0, "too_close_to_tell": 1}, "mean_difference": -0.01, "mean_absolute_difference_as_percent_of_the_mean_size": 7.6, "mean_absolute_difference_in_changes_between_members_as_percent_of_their_mean_size": 12.6}, "RPBE against r²SCAN": {"on_each_member's_sign": {"agree": 4, "disagree": 0}, "on_each_pair's_order": {"agree": 5, "disagree": 0, "too_close_to_tell": 1}, "mean_difference": 0.0225, "mean_absolute_difference_as_percent_of_the_mean_size": 6.5, "mean_absolute_difference_in_changes_between_members_as_percent_of_their_mean_size": 7.9}}}, {"quantity": "activation energy of that mover's dilute flux in the easiest direction less the perfect crystal's, in eV (with the segregation energy counted)", "methods_and_checks": ["r²SCAN forms and saddles in the DFT code, from a learned potential's search, with the other methods as single points on those structures, scaled to their own lattices. They're at 0 K, with one defect in a small periodic cell. Each activation energy counts from the lowest state in its own cell, so a boundary that binds the mover can have a higher one than the crystal and still carry more. H, B, C, N and O were made to travel only as interstitials. This sort missed its lab check, of activation energies in metals. Differences between guests in one metal were off by 0.41 eV, or 148% of their measured size. Differences between metals' self-diffusion were off by 0.50 eV, or 54% of their measured size. Most guests' measurements are of the triple product, which includes segregation, and were compared with the route's top over the guest in the perfect crystal. The median of three of our higher-energy boundaries stood for a polycrystal. Each was taken in its easiest direction, though a real polycrystal needs the harder ones too."], "members": [{"member": "Cu (fcc)", "r²SCAN": -1.33, "PBEsol": -1.36, "RPBE": -1.04}, {"member": "Mo (bcc)", "r²SCAN": -1.68, "PBEsol": -1.67, "RPBE": -1.51}, {"member": "Ta (bcc)", "r²SCAN": 0.08, "PBEsol": -0.1, "RPBE": 0.01}, {"member": "W (bcc)", "r²SCAN": -2.34, "PBEsol": -2.23, "RPBE": -2.12}], "agreement": {"margin": 0.05, "all methods": {"on_each_member's_sign": {"agree": 3, "disagree": 1}, "on_each_pair's_order": {"agree": 6, "disagree": 0}}, "PBEsol against r²SCAN": {"on_each_member's_sign": {"agree": 3, "disagree": 1}, "on_each_pair's_order": {"agree": 6, "disagree": 0}, "mean_difference": -0.0225, "mean_absolute_difference_as_percent_of_the_mean_size": 6.1, "mean_absolute_difference_in_changes_between_members_as_percent_of_their_mean_size": 12.0}, "RPBE against r²SCAN": {"on_each_member's_sign": {"agree": 3, "disagree": 0, "too_close_to_tell": 1}, "on_each_pair's_order": {"agree": 6, "disagree": 0}, "mean_difference": 0.152, "mean_absolute_difference_as_percent_of_the_mean_size": 13.8, "mean_absolute_difference_in_changes_between_members_as_percent_of_their_mean_size": 14.8}}}]}